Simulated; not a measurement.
{"subject": "a clean grain boundary", "material": "Ge (diamond)", "boundary": "Σ3 (110) twist boundary", "method": "Plane-wave PAW DFT in our DFT code, at 0 K, without vibrations or spin–orbit coupling. The cell is a periodic bicrystal of 102 atoms, with two equivalent boundaries about 17 Å apart. r²SCAN relaxed its atoms (to 0.01 eV/Å, from a shaken start in place of the program's test for saddles) and its third vector, with the other two held at r²SCAN's bulk lattice. The boundary's energy is the bicrystal's excess over the perfect crystal, on the same k-points in the plane. The work of separation is the energy to part one boundary into two faces in the same repeat, so it has no plastic work and no larger reconstruction. The faces are as the cut leaves them, and may keep part of the boundary. r²SCAN relaxed the faces on a coarser mesh, and their energy is on the bicrystal's. The values in HSE06 and PBEsol are single points on r²SCAN's structures, scaled evenly to each method's own bulk volume. The bicrystal's mesh has 8 k-points (4 in HSE06), a Gaussian smearing of 0.01 eV is extrapolated to none, and the smooth cutoff's middle is 450 eV in r²SCAN, 300 eV in HSE06 and 450 eV in PBEsol. The search for lower electronic states was on for these energies.", "search": "Potentials only proposed the structures. 1,488 trials, many with annealing, varied the grains' slide and the boundary's number of atoms, in repeats of up to 2 coincidence cells. Most ran on Tersoff's and Kumagai's potentials for silicon, scaled to this lattice, and the learned potential PET-MAD ranked the best. The first two searches, which were independent, ended on the same energy. r²SCAN relaxed 6 candidates, and this is the lowest that ended soundly, or the simplest within 0.003 J/m² plus 0.7% of it. The cut is the weakest that the potential found among 69 flat and wavy ones, with the two weakest compared in r²SCAN.", "lab_check": "Our energies of semiconductors' boundaries have no lab check, as we found no usable measurement in Si or Ge.", "our_tests": "These are of samples from all our crystals. Of 62 boundaries searched again, about three times as long and from other seeds, 4 fell by 3 to 5% in energy and no other by over 1%. In 30, grains 1.7 times as thick changed the energy by 1.3% on average (at most 6.5%), and the excess volume by 0.03 Å (10% of its mean). Relaxing 13 again, with no symmetry and the program's own tolerances and test for saddles, left 12 within 0.5%, while one grain of the other transformed. On six, VASP's r²SCAN was within 3% of our DFT code's in the work of separation, and in the energy within 4%, or 0.003 J/m² for a twin of 0.02.", "doubts": ["Its work of separation is an upper bound, as a larger repeat or a further search may find a weaker cut."], "geometry": {"disorientation_deg": 60.0, "lower_grain's_directions": {"x": "[1-12]", "y": "[1-1-1]"}, "r²SCAN_lattice_constants_A": [5.677, 5.677, 5.677], "in_series": ["twist on (110), at 70.5° (the twist angle)"]}, "boundary_energy_J_m2": {"r²SCAN": 0.646, "HSE06": 0.635, "PBEsol": 0.557}, "work_of_separation_J_m2": {"r²SCAN": 1.83, "HSE06": 1.77, "PBEsol": 1.67}, "agreement": "The methods agree on the sign of the boundary's energy, and span 14% of r²SCAN's value. The methods agree on the sign of the work of separation, and span 9% of r²SCAN's value.", "r²SCAN_plain_faces": {"about": "r²SCAN relaxed the perfect crystal's slab, 14 Å thick or more and in its smallest repeat, at the flat cut on this plane that the potential found weakest. Where the grains' planes differ, it's the mean of their two slabs. The work to those faces is the work of that cleaving less the boundary's energy.", "work_of_cleaving_the_perfect_crystal_J_m2": 2.41, "work_of_separation_to_those_faces_J_m2": 1.76}, "r²SCAN_form": {"about": "A bond joins atoms within 3.07 Å. An atom is disturbed if its nearest shells, of twelve or more atoms, lie, as a root mean square, over a tenth of the shortest bond from their places in either grain. A hole's radius is the distance from its middle to the nearest nucleus. Counts are for one boundary.", "excess_volume_A3_per_A2": 0.15, "repeat_in_coincidence_cells": 1, "repeat's_area_A2": 68.4, "the_boundary's_plane_is": "no mirror or glide plane", "disturbed_atoms_per_nm2": 35.1, "net_bonds_missing_per_nm2": 0.0, "bonds_cut_in_separation_per_nm2": 11.7, "shortest_distances_A": {"bicrystal": {"Ge–Ge": 2.38}, "bulk": {"Ge–Ge": 2.46}}, "roomiest_hole's_radius_A": {"bicrystal": 2.79, "bulk": 2.46}}, "r²SCAN_sites": {"about": "The 8 most disturbed of the boundary's unlike sites, and then the bulk's.", "columns": ["element", "height_over_the_boundary_A", "in_each_repeat", "bonds", "shortest_bond_A", "mean_bond_A", "voronoi_volume_A3", "bader_charge_e"], "rows": [["Ge", 1.29, 4, 4, 2.38, 2.46, 22.7, 0.0], ["Ge", 1.0, 4, 4, 2.47, 2.49, 25.4, -0.03], ["Ge", 1.07, 4, 4, 2.45, 2.47, 23.8, 0.0], ["Ge", 3.01, 4, 4, 2.45, 2.47, 23.1, 0.03], ["Ge", 3.27, 4, 4, 2.38, 2.43, 22.1, -0.01], ["Ge", 3.04, 4, 4, 2.45, 2.46, 23.1, 0.01], ["Ge", 5.16, 4, 4, 2.44, 2.45, 22.5, 0.0], ["Ge", 5.05, 4, 4, 2.45, 2.47, 22.9, 0.0], ["Ge", "bulk", null, 4, 2.46, 2.46, 22.9, 0.0]]}, "band_edges_eV": {"about": "The bicrystal's levels are of its sampled k-points alone, which can miss their extremes by tenths of an eV, and a level within about 0.05 eV of an edge can't be told from it. The grains' edges are the perfect crystal's, aligned by the potentials at the atoms in their middles, and where the grains differ, the edge nearer to midgap is taken, and their offset alone narrows the cell's gap. A level beyond its edge, or a gap wider than the crystal's, comes from that sampling or the thin grains, and means only that no level was found in the gap there.", "r²SCAN": {"gap": 0.34, "the_perfect_crystal's_gap": 0.35, "highest_filled_level_over_the_valence_edge": -0.08, "lowest_empty_level_over_the_conduction_edge": -0.08}, "HSE06": {"gap": 0.69, "the_perfect_crystal's_gap": 0.72, "highest_filled_level_over_the_valence_edge": -0.08, "lowest_empty_level_over_the_conduction_edge": -0.1}}, "r²SCAN_other_forms": [{"repeat_in_coincidence_cells": 2, "boundary_energy_J_m2": 0.649, "excess_volume_A3_per_A2": 0.12}, {"repeat_in_coincidence_cells": 2, "boundary_energy_J_m2": 0.655, "excess_volume_A3_per_A2": 0.06}], "r²SCAN_structure": {"about": "The relaxed bicrystal, in Cartesian Å. One boundary lies at z = 17.24, and the other at about 1.", "cell": [[6.952, 0.0, 0.0], [0.0, 9.832, 0.0], [1.158, 3.273, 34.421]], "atoms": ["Ge 4.97 1.21 0.03", "Ge 5.45 8.63 0.04", "Ge 1.98 1.21 2.02", "Ge 1.49 8.62 2.02", "Ge 6.33 5.42 2.11", "Ge 4.10 4.42 2.11", "Ge 4.34 1.98 2.32", "Ge 6.09 7.86 2.33", "Ge 0.73 2.07 4.03", "Ge 2.75 7.77 4.03", "Ge 0.58 4.52 4.07", "Ge 2.90 5.31 4.08", "Ge 5.40 1.20 4.31", "Ge 5.02 8.63 4.31", "Ge 1.83 1.23 6.06", "Ge 1.65 8.60 6.06", "Ge 6.38 5.31 6.12", "Ge 4.05 4.52 6.12", "Ge 4.13 2.07 6.20", "Ge 6.30 7.76 6.20", "Ge 0.64 2.04 8.08", "Ge 2.84 7.79 8.08", "Ge 2.89 5.33 8.13", "Ge 0.58 4.50 8.13", "Ge 5.27 1.23 8.19", "Ge 5.16 8.60 8.19", "Ge 1.80 1.23 10.08", "Ge 1.68 8.60 10.08", "Ge 4.06 4.50 10.14", "Ge 6.37 5.33 10.14", "Ge 4.11 2.04 10.19", "Ge 6.31 7.79 10.19", "Ge 0.65 2.07 12.07", "Ge 2.82 7.76 12.07", "Ge 2.90 5.31 12.15", "Ge 0.58 4.52 12.15", "Ge 5.30 1.23 12.21", "Ge 5.13 8.60 12.21", "Ge 1.93 11.04 13.96", "Ge 1.55 8.63 13.97", "Ge 4.05 4.52 14.19", "Ge 6.37 5.31 14.20", "Ge 4.21 2.07 14.24", "Ge 6.22 7.77 14.24", "Ge 0.86 1.98 15.94", "Ge 2.62 7.85 15.95", "Ge 2.86 5.41 16.16", "Ge 0.62 4.42 16.16", "Ge 4.97 8.62 16.25", "Ge 5.46 11.04 16.25", "Ge 1.50 11.04 18.23", "Ge 1.98 8.62 18.24", "Ge 4.09 5.41 18.31", "Ge 6.33 4.42 18.31", "Ge 4.33 7.85 18.53", "Ge 6.10 1.98 18.53", "Ge 2.76 2.06 20.24", "Ge 0.73 7.77 20.25", "Ge 2.90 4.52 20.27", "Ge 7.53 5.31 20.28", "Ge 5.40 8.63 20.51", "Ge 5.03 11.04 20.51", "Ge 1.66 11.06 22.28", "Ge 1.82 8.60 22.29", "Ge 4.05 5.31 22.31", "Ge 6.37 4.52 22.32", "Ge 4.12 7.76 22.40", "Ge 6.32 11.90 22.40", "Ge 2.87 11.87 24.29", "Ge 2.88 4.49 24.31", "Ge 7.57 7.79 24.32", "Ge 7.53 5.33 24.34", "Ge 5.25 8.60 24.39", "Ge 5.19 11.06 24.40", "Ge 1.73 11.05 26.31", "Ge 4.04 5.32 26.31", "Ge 1.76 8.60 26.34", "Ge 6.35 4.51 26.35", "Ge 4.07 7.78 26.38", "Ge 6.38 11.88 26.38", "Ge 2.92 11.88 28.30", "Ge 2.86 4.50 28.30", "Ge 7.54 7.77 28.36", "Ge 7.49 5.32 28.38", "Ge 5.23 8.61 28.39", "Ge 5.24 11.07 28.40", "Ge 1.79 11.03 30.29", "Ge 3.99 5.35 30.29", "Ge 1.74 8.58 30.37", "Ge 4.06 7.80 30.39", "Ge 6.29 4.51 30.40", "Ge 6.45 11.88 30.41", "Ge 3.08 11.90 32.18", "Ge 2.71 4.48 32.18", "Ge 7.53 7.79 32.41", "Ge 5.21 8.59 32.42", "Ge 7.39 5.34 32.44", "Ge 5.36 11.04 32.46", "Ge 3.78 5.26 34.16", "Ge 2.01 11.13 34.16", "Ge 1.78 8.69 34.38", "Ge 4.02 7.69 34.39"]}, "run_times": ["search for the boundary's low forms, on Tersoff's potential for silicon (in LAMMPS) and the learned potential PET-MAD: 1,030 s on 16 vCPUs (AMD EPYC).", "search for the boundary's low forms, on Kumagai's potential for silicon (in LAMMPS) and the learned potential PET-MAD: 992 s on 16 vCPUs (Intel Xeon).", "r²SCAN relaxation of the bulk, in our DFT code (2 atoms): 6 s on 16 vCPUs (AMD EPYC).", "r²SCAN relaxation of one form of the boundary, with single points of it and of the perfect crystal, in our DFT code, 6 runs (96 to 204 atoms): 128 to 964 s each on 16 vCPUs (AMD EPYC, Intel Xeon).", "r²SCAN single points of the bicrystal and the perfect crystal, in our DFT code (102 atoms): 1,471 s on 16 vCPUs (Intel Xeon).", "search for the weakest cut, on the learned potential PET-MAD (102 atoms): 80 s on 16 vCPUs (AMD EPYC).", "r²SCAN relaxation and single point of the cleaved cell, in our DFT code, 2 runs (102 atoms): 1,048 to 4,514 s each on 16 vCPUs (AMD EPYC, Intel Xeon).", "HSE06 relaxation of the bulk, in our DFT code (2 atoms): 26 s on 16 vCPUs (AMD EPYC).", "HSE06 single points of the bicrystal and the perfect crystal, in our DFT code (102 atoms): 43 s on one H100.", "HSE06 single point of the cleaved cell, in our DFT code (102 atoms): 43 s on one H100.", "PBEsol relaxation of the bulk, in our DFT code (2 atoms): 5 s on 16 vCPUs (AMD EPYC).", "PBEsol single points of the bicrystal and the perfect crystal, in our DFT code (102 atoms): 15 s on one H100.", "PBEsol single point of the cleaved cell, in our DFT code (102 atoms): 36 s on one H100.", "r²SCAN single points of the bicrystal and the perfect crystal, in our DFT code, 2 runs (190 to 204 atoms): 22 to 24 s each on one H100.", "search for the perfect crystal's weakest flat cut, on the learned potential PET-MAD (14 atoms): 33 s on 8 vCPUs (AMD EPYC).", "r²SCAN relaxation and single point of the cleaved cell, in our DFT code (14 atoms): 207 s on 8 vCPUs (Intel Xeon)."]}